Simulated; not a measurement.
{"material": "Fm-3m PtIn₂(111) on P6₃/mmc YSF(0001)", "family": "metals on semiconductors and insulators", "design": {"substrate": "YSF", "film": "PtIn2", "fit": 1}, "method": "One abrupt interface between two stoichiometric slabs in vacuum, at 0 K, with the film strained to the substrate. Indices are on the axes of each space group's standard setting. Each crystal was relaxed beforehand in r²SCAN+rVV10 in VASP. The learned potential PET-MAD ranked its faces and endings, and with D3 chose the arrangement, and but for magnetic metals and some other magnets set the film's thinning and inner displacements and each slab's far face, which DFT holds as they are. r²SCAN+rVV10 in our DFT code (PAW, 480 eV, dipole correction) relaxed up to 6 Å on each side of the interface, and the same atoms of each slab alone, for up to three pairs of endings. The values are those of the pair with the highest work of separation less the cost of its two cuts, which is the potential's less what the bare slabs gain in DFT. Band edges are those of the unstrained bulk crystals in HSE06, plus any spin–orbit shift from r²SCAN in VASP, lined up by the atoms' potentials in each slab's middle, and followed to the interface along any field there.", "check_against_measurements": {"summary": "The barriers were compared with published measurements on 249 pairs, whatever face was measured and with a pair's two barriers related by its measured gap, and were 0.45 eV off for electrons and 0.53 for holes (root mean square), with the largest misses on wide gaps. Their differences between two substrates under one metal beat predicting none, though for electrons only narrowly without the gaps of over 5 eV, but those between two metals on one substrate didn't: they were 0.44 eV off against 0.38, though 70% of those measured at 0.2 eV or more had the right sign. The works were compared with those of 62 pairs, mostly from liquid drops on ceramics or glass and then raised by 28% (the median by which the solid metals' calculated surface energies exceed their liquids' measured surface tensions), and were 0.76 J/m² too high on average, most of all on nitrides, SiC and diamond, and their differences were worse than predicting none (1.04 against 0.54 J/m²). The dipole is unchecked. Where two metals' barriers were calculated to differ by 0.65 eV or more, the measured difference was typically a third of that, so a ranking of metals is the calculation's, and may not hold in real contacts. The 25 electron barriers that were calculated at 0.6 eV or less, with 1.5 eV or more for holes, were 0.5 eV too low on average. About a fifth of the library was added after this comparison: most of its magnets, ordered alloys and semimetals, every crystal of over 24 atoms, and those with Pr, Nd or a noble gas. Eleven electron barriers with those metals, seven of them Cr's, were then 0.77 eV off, or 0.43 without Cr on BN, which was 2.2 eV too low. Three more were stopped unfinished.", "properties": {"electron barrier": {"bar": "missed, with an error in a change of substrate of 0.63 eV, against a bar of 0.40 and 1.31 for predicting no change", "least_change_taken_as_resolved": "0.65 eV"}, "hole barrier": {"bar": "missed, with an error in a change of substrate of 0.80 eV, against a bar of 0.40 and 1.71 for predicting no change", "least_change_taken_as_resolved": "0.8 eV"}}, "failed": {"a barrier's change between two metals on one substrate": "an error of 0.44 eV, against a bar of 0.40 and 0.38 for predicting no change", "work of separation": "an error in a change of 1.04 J/m², against a bar of 0.45 and 0.54 for predicting no change"}}, "known_limit": "Against measurements of liquid metals on crystals with a gap, this method's works of separation did worse than predicting no change. They are those of ideal, clean faces, and can be many times the measured ones, above all on diamond, SiC and nitrides.", "warnings": ["Nothing tests how far the two crystals would react in time, or whether this interface could be grown. Other faces, endings or oxygen contents can give very different values."], "caution": "Some of these results are doubtful; see the notes after them.", "substrate": {"formula": "YSF", "space_group": "P6_3/mmc", "lattice_lengths_A": [4.027, 4.027, 16.708], "face": "(0001)", "cells_in_the_ending": 2, "outer_planes_before_relaxing": "YF₂, S₂ at 2.7 Å", "on_the_relaxed_bare_face": "each element's outermost atom lies at a depth of 0.0 Å for F, 1.0 Å for Y and 2.8 Å for S", "hse06_gap_eV": 3.53, "r2scan_rvv10_gap_without_spin_orbit_coupling_eV": 2.94, "spin_orbit_coupling_included": true, "bare_ionisation_energy_eV": 7.39, "bare_electron_affinity_eV": 3.86}, "film": {"formula": "PtIn2", "space_group": "Fm-3m", "lattice_lengths_A": [6.387, 6.387, 6.387], "face": "(111)", "cells_in_the_ending": 1, "outer_planes_before_relaxing": "In, Pt at 0.9 Å, In at 1.8 Å", "on_the_relaxed_bare_face": "each element's outermost atom lies at a depth of 0.0 Å for In and 0.7 Å for Pt", "note": "The lattice lengths are the unstrained crystal's, and the bare levels the strained film's.", "bare_work_function_eV": 4.15}, "fit": "3 cells of PtIn₂(111) on 4 of YSF(0001), with [11-2] along [2-1-10], in 56.2 Å² and 108 atoms; the film is strained by +2.9% and +2.9% in the plane and −3.1% along its normal", "values": {"electron_barrier_eV": 1.01, "hole_barrier_eV": 2.53, "work_of_separation_J_per_m2": 0.41, "shortest_distance_across_A": 2.28, "interface_dipole_eV": -0.72}, "standard_errors": {}, "definitions": {"electron_barrier_eV": "The substrate's conduction edge less the Fermi level.", "hole_barrier_eV": "The Fermi level less the substrate's valence edge.", "work_of_separation_J_per_m2": "The energy to part the interface into two relaxed slabs, with the film still strained.", "shortest_distance_across_A": "The shortest distance between an atom of the substrate and one of the film.", "interface_dipole_eV": "How far joining raises the film's levels against the substrate's, from where a common vacuum level puts them."}, "search": ["the learned potential PET-MAD, with D3's dispersion, relaxed 32 placings, and has a work of separation of 0.48 J/m² for this one", "YSF(0001) is made neutral by a partly filled outer plane, and ends, before relaxing and in 2 cells of its face, in YF₂, S₂ at 2.7 Å", "PtIn₂ ends, before relaxing and in one cell of its face, in In, Pt at 0.9 Å, In at 1.8 Å"], "other_endings": [], "bonding": "shortest distance across 2.28 Å (In–F, the film's atom first); contacts within 1.17 times their covalent radii and 0.7 Å of both atoms' shortest: In–F 3.6 per nm² at 2.28–2.33 Å, Pt–Y 1.8 per nm² at 3.07 Å", "structure": {"cell_A": [[-4.027, 6.974, 0.0], [-4.027, -6.974, 0.0], [0.0, 0.0, 53.76]], "symbols": "F Y F S S Y Y S S Y F F Y F F S S Y Y S S Y F F Y F F S S Y Y S S Y F F F Y F S S Y Y S S Y F F Y F F S S Y Y S S Y F F Y F F S S Y Y S S Y F F In Pt In In Pt In In Pt In In Pt In In Pt In In Pt In In Pt In In Pt In In Pt In In Pt In In Pt In In Pt In", "substrate_atoms": 72, "positions_from_the_learned_potential_A": [[-2.26, -3.34, 7.04], [-6.28, 1.29, 7.34], [-4.24, 2.47, 6.97], [-4.0, -2.34, 9.91], [-6.05, 1.17, 9.85], [-2.07, -3.46, 11.37], [-3.97, -0.04, 11.28], [-2.01, -1.16, 12.77], [-4.03, 2.32, 12.77], [-2.01, -1.16, 15.5], [-2.01, -3.49, 15.5], [-4.03, -2.32, 15.5], [-4.03, 2.32, 15.5], [-4.03, -0.0, 15.5], [-6.04, 1.16, 15.5], [-2.01, -1.16, 18.24], [-4.03, 2.32, 18.24], [-2.01, -3.49, 19.68], [-4.03, -0.0, 19.68], [-4.03, -2.32, 21.12], [-6.04, 1.16, 21.12], [-4.03, -2.32, 23.86], [-2.01, -3.49, 23.86], [-2.01, -1.16, 23.86], [-6.04, 1.16, 23.86], [-4.03, -0.0, 23.86], [-4.03, 2.32, 23.86], [-4.01, -2.35, 26.59], [-6.11, 1.14, 26.64], [-6.03, 3.47, 28.06], [-4.03, -0.0, 27.96], [-2.11, -1.23, 29.57], [-3.98, 2.29, 29.5], [-3.23, 1.85, 32.11], [-3.79, -0.25, 32.04], [-5.16, 2.39, 32.61], [-0.24, 0.14, 7.04], [-4.26, 4.78, 7.34], [-6.25, -1.02, 6.97], [-1.99, 1.14, 9.91], [-4.04, 4.66, 9.85], [-0.05, 0.03, 11.37], [-5.98, -3.52, 11.28], [-4.03, -4.65, 12.77], [-6.04, -1.16, 12.77], [-4.03, -4.65, 15.5], [0.0, 0.0, 15.5], [-2.01, 1.16, 15.5], [-6.04, -1.16, 15.5], [-6.04, -3.49, 15.5], [-4.03, 4.65, 15.5], [-4.03, -4.65, 18.24], [-6.04, -1.16, 18.24], [0.0, 0.0, 19.68], [-6.04, -3.49, 19.68], [-2.01, 1.16, 21.12], [-4.03, 4.65, 21.12], [-2.01, 1.16, 23.86], [0.0, 0.0, 23.86], [-4.03, -4.65, 23.86], [-4.03, 4.65, 23.86], [-6.04, -3.49, 23.86], [-6.04, -1.16, 23.86], [-1.96, 1.13, 26.63], [-4.05, 4.7, 26.65], [-0.02, 0.0, 28.19], [-2.02, 3.48, 27.98], [-4.05, -4.54, 29.59], [-5.99, -1.17, 29.51], [-4.17, -2.25, 31.17], [-3.63, -2.96, 33.06], [-5.99, -3.35, 31.95], [-3.96, 4.1, 46.79], [-2.62, -2.87, 46.07], [-5.31, 1.78, 45.27], [-2.62, -2.87, 43.34], [-5.31, 1.77, 42.53], [-3.97, 4.1, 41.69], [-5.31, 1.77, 39.79], [-3.94, 4.08, 38.97], [-2.62, -2.88, 38.24], [-3.94, 4.06, 36.24], [-2.6, -2.85, 35.6], [-5.39, 1.78, 34.78], [-3.96, -0.55, 46.79], [-6.65, -0.55, 46.07], [-5.31, -2.87, 45.27], [-6.65, -0.55, 43.34], [-5.31, -2.88, 42.53], [-3.97, -0.55, 41.69], [-5.31, -2.88, 39.79], [-3.98, -0.54, 38.97], [-6.65, -0.55, 38.14], [-3.97, -0.53, 36.22], [-6.66, -0.59, 35.43], [-5.3, -2.9, 34.7], [-3.96, -5.2, 46.79], [-2.62, 1.78, 46.07], [-1.28, -0.55, 45.27], [-2.62, 1.78, 43.34], [-1.28, -0.55, 42.53], [-3.97, -5.2, 41.69], [-1.28, -0.55, 39.79], [-3.98, -5.21, 38.98], [-2.62, 1.76, 38.05], [-4.0, -5.21, 36.24], [-2.63, 1.74, 35.19], [-1.26, -0.57, 34.7]], "relaxed_positions_A": [[-2.26, -3.34, 7.04], [-6.28, 1.29, 7.34], [-4.24, 2.47, 6.97], [-4.0, -2.34, 9.91], [-6.05, 1.17, 9.85], [-2.07, -3.46, 11.37], [-3.97, -0.04, 11.28], [-2.01, -1.16, 12.77], [-4.03, 2.32, 12.77], [-2.01, -1.16, 15.5], [-2.01, -3.49, 15.5], [-4.03, -2.32, 15.5], [-4.03, 2.32, 15.5], [-4.03, 0.0, 15.5], [-6.04, 1.16, 15.5], [-2.01, -1.16, 18.24], [-4.03, 2.32, 18.24], [-2.01, -3.49, 19.68], [-4.03, 0.0, 19.68], [-4.03, -2.32, 21.12], [-6.04, 1.16, 21.12], [-4.03, -2.32, 23.86], [-2.01, -3.49, 23.86], [-2.01, -1.16, 23.86], [-6.04, 1.16, 23.86], [-4.03, 0.0, 23.86], [-4.03, 2.32, 23.86], [-4.01, -2.36, 26.56], [-6.12, 1.13, 26.61], [-6.03, 3.46, 28.04], [-4.04, 0.0, 27.95], [-2.12, -1.24, 29.54], [-3.98, 2.27, 29.46], [-3.26, 1.86, 32.17], [-3.82, -0.24, 31.99], [-5.2, 2.38, 32.62], [-0.24, 0.14, 7.04], [-4.26, 4.78, 7.34], [-6.25, -1.02, 6.97], [-1.99, 1.14, 9.91], [-4.04, 4.66, 9.85], [-0.05, 0.03, 11.37], [-5.98, -3.52, 11.28], [-4.03, -4.65, 12.77], [-6.04, -1.16, 12.77], [-4.03, -4.65, 15.5], [0.0, 0.0, 15.5], [-2.01, 1.16, 15.5], [-6.04, -1.16, 15.5], [-6.04, -3.49, 15.5], [-4.03, 4.65, 15.5], [-4.03, -4.65, 18.24], [-6.04, -1.16, 18.24], [0.0, 0.0, 19.68], [-6.04, -3.49, 19.68], [-2.01, 1.16, 21.12], [-4.03, 4.65, 21.12], [-2.01, 1.16, 23.86], [0.0, 0.0, 23.86], [-4.03, -4.65, 23.86], [-4.03, 4.65, 23.86], [-6.04, -3.49, 23.86], [-6.04, -1.16, 23.86], [-1.96, 1.13, 26.6], [-4.05, 4.71, 26.62], [-0.03, 0.0, 28.18], [-2.04, 3.48, 27.96], [-4.05, -4.54, 29.56], [-6.0, -1.18, 29.46], [-4.2, -2.25, 31.17], [-3.73, -2.99, 33.03], [-6.04, -3.37, 31.84], [-3.89, 4.1, 46.78], [-2.55, -2.87, 46.05], [-5.23, 1.78, 45.26], [-2.55, -2.87, 43.33], [-5.23, 1.78, 42.51], [-3.89, 4.1, 41.68], [-5.23, 1.78, 39.78], [-3.87, 4.08, 38.92], [-2.58, -2.87, 38.27], [-3.95, 4.1, 36.2], [-2.61, -2.84, 35.63], [-5.4, 1.81, 34.82], [-3.89, -0.55, 46.78], [-6.57, -0.55, 46.05], [-5.23, -2.87, 45.26], [-6.57, -0.55, 43.33], [-5.23, -2.87, 42.51], [-3.89, -0.55, 41.68], [-5.23, -2.87, 39.78], [-3.91, -0.53, 38.95], [-6.61, -0.54, 38.17], [-3.94, -0.51, 36.2], [-6.66, -0.55, 35.45], [-5.29, -2.88, 34.76], [-3.89, -5.2, 46.78], [-2.55, 1.78, 46.05], [-1.2, -0.55, 45.26], [-2.55, 1.78, 43.33], [-1.21, -0.55, 42.51], [-3.89, -5.2, 41.68], [-1.21, -0.55, 39.78], [-3.92, -5.21, 38.97], [-2.6, 1.76, 38.07], [-4.0, -5.21, 36.24], [-2.66, 1.77, 35.19], [-1.24, -0.54, 34.64]], "largest_force_eV_per_A": 0.012}, "notes_on_the_results": {"warnings": ["YSF's bare levels, and so the dipole, are those of its partly filled plane, and may be far from a real surface's. So may the line-up, where the crystals hardly bond.", "The joined cell has rearranged, moving an atom of F in YSF by 2.5 Å, and another search could end elsewhere.", "The crystals have begun to react or mix, and the values include that. These atoms have lost at least half of their shortest bonds to their own crystal, and are bonded to the other: 1 F of YSF (from Y to In).", "Alone, the slab of YSF has rearranged, moving an atom of Y by 2.5 Å. Its bare levels are that slab's, and the work is measured against it."]}, "run_times": ["structure search with the learned potential PET-MAD and D3 (108 atoms): 235 s on 16 vCPUs (Intel Xeon).", "r²SCAN+rVV10 potentials and edges of a bulk crystal in our DFT code (12 atoms): 7 s on 16 vCPUs (AMD EPYC).", "HSE06 band edges of a bulk crystal in our DFT code (12 atoms): 9 s on 16 vCPUs (AMD EPYC).", "r²SCAN+rVV10 relaxation of a slab in our DFT code, 3 runs (36 to 108 atoms): 41 to 206 s each on 16 vCPUs (Intel Xeon).", "r²SCAN+rVV10 single point of a slab in our DFT code (108 atoms): 201 s on 60 vCPUs (Intel Xeon).", "r²SCAN+rVV10 single point of a slab in our DFT code, 2 runs (36 to 72 atoms): 70 to 157 s each on 16 vCPUs (Intel Xeon)."]}